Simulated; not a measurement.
{"material": "Fm-3m CdO(100) on P4₂/mnm MgF₂(100)", "family": "junctions of semiconductors and insulators", "design": {"substrate": "MgF2", "film": "CdO", "fit": 1}, "method": "One abrupt interface between two stoichiometric slabs in vacuum, at 0 K, with the film strained to the substrate. Each crystal was relaxed beforehand in r²SCAN+rVV10 in VASP. The learned potential PET-MAD ranked its faces and endings, and with D3 chose the arrangement, and but for a ferromagnet set the film's thinning and inner displacements and each slab's far face, which DFT holds as they are. r²SCAN+rVV10 in our DFT code (PAW, 480 eV, dipole correction) relaxed up to 6 Å on each side of the interface, and the same atoms of each slab alone, for up to three pairs of endings. The values are those of the pair with the highest work of separation less what its two cuts cost in the potential. Band edges are those of the unstrained bulk crystals in HSE06, plus any spin–orbit shift from r²SCAN in VASP, lined up by the atoms' potentials in each slab's middle, and followed to the interface along any field there.", "check_against_measurements": {"summary": "The valence offsets were compared with published measurements on 103 pairs, whatever face was measured, and the conduction offsets on 40, many of them derived from measured gaps. They were 0.91 and 0.93 eV off (root mean square). Half of the valence offsets were within 0.38 eV, but 19 missed by over 1 eV, and the worst by 3.9 eV. Sorted afterwards, those with a face that is said to be made neutral by a partly filled plane, or with a warning of a field, did no better than predicting no change, and those with a gap of over 6 eV were about 1.2 eV off. The work and the dipole are unchecked. About a fifth of the library was added after this comparison: most of its magnets, ordered alloys and semimetals, every crystal of over 24 atoms, and those with Pr, Nd or a noble gas.", "properties": {"valence offset": {"bar": "missed, with a mean error in a change of 0.92 eV, against a bar of 0.35 and 1.76 for predicting no change", "least_change_taken_as_resolved": "0.95 eV"}, "conduction offset": {"bar": "missed, with a mean error in a change of 0.70 eV, against a bar of 0.35 and 1.42 for predicting no change", "least_change_taken_as_resolved": "0.95 eV"}}}, "known_limit": "Our DFT code often warns that a k-mesh, which is shifted off Γ, lacks the crystal's symmetry. For 107 bulk crystals with that warning, the HSE06 gaps were within 0.1 eV of VASP's. Its effect on the slabs is untested.", "warnings": ["Nothing tests whether the two crystals would react, or whether this interface could be grown. Other faces, endings or oxygen contents can give very different values."], "caution": "Some of these results are doubtful; see the notes after them.", "substrate": {"formula": "MgF2", "space_group": "P4_2/mnm", "lattice_lengths_A": [4.586, 4.586, 3.027], "face": "(100)", "cells_in_the_ending": 1, "outer_planes_before_relaxing": "F, Mg at 0.9 Å, F at 1.8 Å, F at 2.3 Å", "hse06_gap_eV": 9.63, "spin_orbit_coupling_included": false, "bare_ionisation_energy_eV": 11.62, "bare_electron_affinity_eV": 1.99}, "film": {"formula": "CdO", "space_group": "Fm-3m", "lattice_lengths_A": [4.706, 4.706, 4.706], "face": "(100)", "cells_in_the_ending": 1, "outer_planes_before_relaxing": "CdO, CdO at 2.4 Å", "hse06_gap_eV": 0.88, "spin_orbit_coupling_included": true, "bare_ionisation_energy_eV": 5.71, "bare_electron_affinity_eV": 4.83}, "fit": "4 cells of CdO(100) on 3 of MgF₂(100), with [001] along [010], in 41.6 Å² and 152 atoms; the film is strained by −2.5% and −3.5% in the plane and +3.5% along its normal", "values": {"valence_offset_eV": 4.31, "conduction_offset_eV": -4.44, "work_of_separation_J_per_m2": 0.39, "shortest_distance_across_A": 2.15, "interface_dipole_eV": -1.6, "alignment": "straddling (type I), with the lower conduction edge in CdO and the higher valence edge in CdO"}, "standard_errors": {}, "definitions": {"valence_offset_eV": "The film's valence edge less the substrate's.", "conduction_offset_eV": "The film's conduction edge less the substrate's.", "work_of_separation_J_per_m2": "The energy to part the interface into two relaxed slabs, with the film still strained.", "shortest_distance_across_A": "The shortest distance between an atom of the substrate and one of the film.", "interface_dipole_eV": "How far joining raises the film's levels against the substrate's, from where a common vacuum level puts them."}, "search": ["the learned potential PET-MAD, with D3's dispersion, relaxed 32 placings, and has a work of separation of 0.37 J/m² for this one", "MgF₂ ends, before relaxing and in one cell of its face, in F, Mg at 0.9 Å, F at 1.8 Å, F at 2.3 Å", "CdO ends, before relaxing and in one cell of its face, in CdO, CdO at 2.4 Å"], "other_endings": [], "bonding": "shortest distance across 2.15 Å (O–Mg, the film's atom first); contacts within 1.17 times their covalent radii and 0.7 Å of both atoms' shortest: O–Mg 2.4 per nm² at 2.15 Å", "structure": {"cell_A": [[0.0, 4.586, 0.0], [-9.08, 0.0, 0.0], [0.0, 0.0, 56.0]], "symbols": "F Mg F F Mg F F Mg F F Mg F F Mg F F Mg F F Mg F F Mg F F Mg F F Mg F F Mg F F Mg F F Mg F F Mg F F Mg F F Mg F F Mg F F Mg F F Mg F F Mg F F Mg F F Mg F F Mg F F Mg F Cd O Cd O Cd O Cd O Cd O Cd O Cd O Cd O Cd O Cd O Cd O Cd O Cd O Cd O Cd O Cd O Cd O Cd O Cd O Cd O Cd O Cd O Cd O Cd O Cd O Cd O Cd O Cd O Cd O Cd O Cd O Cd O Cd O Cd O Cd O Cd O Cd O Cd O Cd O Cd O", "substrate_atoms": 72, "positions_from_the_learned_potential_A": [[-6.05, 1.64, 6.95], [-4.54, 2.24, 7.93], [-6.05, 3.31, 8.78], [-4.54, 0.95, 9.39], [-6.05, 0.0, 10.27], [-4.54, 3.66, 11.16], [-6.05, 1.37, 11.68], [-4.54, 2.29, 12.58], [-6.05, 3.2, 13.49], [-4.54, 0.9, 13.97], [-6.05, 0.0, 14.87], [-4.54, 3.68, 15.78], [-6.05, 1.39, 16.26], [-4.54, 2.29, 17.17], [-6.05, 3.2, 18.07], [-4.54, 0.9, 18.56], [-6.05, 0.0, 19.46], [-4.55, 3.65, 20.34], [-6.05, 1.36, 20.94], [-4.58, 2.34, 21.82], [-6.05, 3.35, 22.68], [-4.52, 1.13, 23.38], [-6.07, 0.15, 24.42], [-4.45, 3.77, 24.92], [-3.03, 1.64, 6.95], [-1.51, 2.24, 7.93], [-3.03, 3.31, 8.78], [-1.51, 0.95, 9.39], [-3.03, 0.0, 10.27], [-1.51, 3.66, 11.16], [-3.03, 1.37, 11.68], [-1.51, 2.29, 12.58], [-3.03, 3.2, 13.49], [-1.51, 0.9, 13.97], [-3.03, 0.0, 14.87], [-1.51, 3.68, 15.78], [-3.03, 1.39, 16.26], [-1.51, 2.29, 17.17], [-3.03, 3.2, 18.07], [-1.51, 0.9, 18.56], [-3.03, 0.0, 19.46], [-1.51, 3.64, 20.31], [-3.05, 1.32, 20.92], [-1.51, 2.27, 21.7], [-2.99, 3.28, 22.52], [-1.51, 1.05, 23.28], [-3.02, 4.53, 23.95], [-1.52, 3.69, 24.86], [-0.0, 1.64, 6.95], [-7.57, 2.24, 7.93], [-0.0, 3.31, 8.78], [-7.57, 0.95, 9.39], [-0.0, 0.0, 10.27], [-7.57, 3.66, 11.16], [-9.08, 1.37, 11.68], [-7.57, 2.29, 12.58], [0.0, 3.2, 13.49], [-7.57, 0.9, 13.97], [0.0, 0.0, 14.87], [-7.57, 3.68, 15.78], [0.0, 1.39, 16.26], [-7.57, 2.29, 17.17], [0.0, 3.2, 18.07], [-7.57, 0.9, 18.56], [0.0, 0.0, 19.46], [-7.56, 3.64, 20.34], [-9.05, 1.32, 20.92], [-7.53, 2.33, 21.82], [-0.03, 3.28, 22.51], [-7.59, 1.11, 23.38], [-0.0, 4.5, 23.95], [-7.65, 3.69, 24.88], [-1.59, 0.62, 49.05], [-1.59, 2.92, 49.04], [-1.59, 2.92, 46.65], [-1.59, 0.62, 46.64], [-1.59, 0.62, 44.24], [-1.59, 2.92, 44.24], [-1.59, 2.92, 41.8], [-1.59, 0.62, 41.8], [-1.59, 0.62, 39.37], [-1.59, 2.92, 39.37], [-1.59, 2.92, 36.93], [-1.59, 0.62, 36.93], [-1.59, 0.62, 34.49], [-1.59, 2.92, 34.49], [-1.59, 2.92, 32.06], [-1.59, 0.62, 32.06], [-1.59, 0.63, 29.61], [-1.59, 2.92, 29.69], [-1.59, 2.93, 27.18], [-1.59, 0.66, 27.25], [-6.13, 0.62, 49.05], [-6.13, 2.92, 49.04], [-6.13, 2.92, 46.65], [-6.13, 0.62, 46.64], [-6.13, 0.62, 44.24], [-6.13, 2.92, 44.24], [-6.13, 2.92, 41.8], [-6.13, 0.62, 41.8], [-6.13, 0.62, 39.37], [-6.13, 2.92, 39.37], [-6.13, 2.92, 36.93], [-6.13, 0.62, 36.93], [-6.13, 0.62, 34.49], [-6.13, 2.92, 34.49], [-6.13, 2.92, 32.06], [-6.13, 0.62, 32.06], [-6.13, 0.62, 29.7], [-6.13, 2.92, 29.58], [-6.13, 2.93, 27.08], [-6.12, 0.7, 26.49], [-3.86, 2.92, 49.05], [-3.86, 0.62, 49.04], [-3.86, 0.62, 46.65], [-3.86, 2.92, 46.64], [-3.86, 2.92, 44.24], [-3.86, 0.62, 44.24], [-3.86, 0.62, 41.8], [-3.86, 2.92, 41.8], [-3.86, 2.92, 39.37], [-3.86, 0.62, 39.37], [-3.86, 0.62, 36.93], [-3.86, 2.92, 36.93], [-3.86, 2.92, 34.49], [-3.86, 0.62, 34.49], [-3.86, 0.62, 32.06], [-3.86, 2.92, 32.06], [-3.86, 2.91, 29.66], [-3.91, 0.61, 29.63], [-3.9, 0.6, 27.23], [-3.88, 2.88, 27.39], [-8.4, 2.92, 49.05], [-8.4, 0.62, 49.04], [-8.4, 0.62, 46.65], [-8.4, 2.92, 46.64], [-8.4, 2.92, 44.24], [-8.4, 0.62, 44.24], [-8.4, 0.62, 41.8], [-8.4, 2.92, 41.8], [-8.4, 2.92, 39.37], [-8.4, 0.62, 39.37], [-8.4, 0.62, 36.93], [-8.4, 2.92, 36.93], [-8.4, 2.92, 34.49], [-8.4, 0.62, 34.49], [-8.4, 0.62, 32.06], [-8.4, 2.92, 32.06], [-8.4, 2.91, 29.66], [-8.35, 0.62, 29.62], [-8.35, 0.61, 27.23], [-8.38, 2.9, 27.38]], "relaxed_positions_A": [[-6.05, 1.64, 6.95], [-4.54, 2.24, 7.93], [-6.05, 3.31, 8.78], [-4.54, 0.95, 9.39], [-6.05, 0.0, 10.27], [-4.54, 3.66, 11.16], [-6.05, 1.37, 11.68], [-4.54, 2.29, 12.58], [-6.05, 3.2, 13.49], [-4.54, 0.9, 13.97], [-6.05, 0.0, 14.87], [-4.54, 3.68, 15.78], [-6.05, 1.39, 16.26], [-4.54, 2.29, 17.17], [-6.05, 3.2, 18.07], [-4.54, 0.9, 18.56], [-6.05, 0.0, 19.46], [-4.55, 3.65, 20.34], [-6.05, 1.36, 20.93], [-4.58, 2.34, 21.82], [-6.05, 3.36, 22.68], [-4.52, 1.12, 23.38], [-6.06, 0.15, 24.41], [-4.45, 3.77, 24.92], [-3.03, 1.64, 6.95], [-1.51, 2.24, 7.93], [-3.03, 3.31, 8.78], [-1.51, 0.95, 9.39], [-3.03, 0.0, 10.27], [-1.51, 3.66, 11.16], [-3.03, 1.37, 11.68], [-1.51, 2.29, 12.58], [-3.03, 3.2, 13.49], [-1.51, 0.9, 13.97], [-3.03, 0.0, 14.87], [-1.51, 3.68, 15.78], [-3.03, 1.39, 16.26], [-1.51, 2.29, 17.17], [-3.03, 3.2, 18.07], [-1.51, 0.9, 18.56], [-3.03, 0.0, 19.46], [-1.51, 3.63, 20.3], [-3.06, 1.32, 20.92], [-1.51, 2.27, 21.71], [-3.0, 3.28, 22.52], [-1.51, 1.05, 23.27], [-3.02, 4.53, 23.95], [-1.52, 3.69, 24.86], [-0.0, 1.64, 6.95], [-7.57, 2.24, 7.93], [-0.0, 3.31, 8.78], [-7.57, 0.95, 9.39], [-0.0, 0.0, 10.27], [-7.57, 3.66, 11.16], [-9.08, 1.37, 11.68], [-7.57, 2.29, 12.58], [0.0, 3.2, 13.49], [-7.57, 0.9, 13.97], [0.0, 0.0, 14.87], [-7.57, 3.68, 15.78], [0.0, 1.39, 16.26], [-7.57, 2.29, 17.17], [0.0, 3.2, 18.07], [-7.57, 0.9, 18.56], [0.0, 0.0, 19.46], [-7.56, 3.64, 20.34], [-9.05, 1.32, 20.92], [-7.53, 2.34, 21.82], [-0.03, 3.28, 22.51], [-7.59, 1.11, 23.38], [-0.0, 4.5, 23.95], [-7.64, 3.69, 24.88], [-1.59, 0.62, 49.06], [-1.59, 2.92, 49.05], [-1.59, 2.92, 46.66], [-1.59, 0.62, 46.64], [-1.59, 0.62, 44.25], [-1.59, 2.92, 44.25], [-1.59, 2.92, 41.81], [-1.59, 0.62, 41.81], [-1.59, 0.62, 39.37], [-1.59, 2.92, 39.37], [-1.59, 2.92, 36.94], [-1.59, 0.62, 36.94], [-1.59, 0.62, 34.5], [-1.59, 2.92, 34.5], [-1.59, 2.92, 32.06], [-1.59, 0.62, 32.06], [-1.59, 0.63, 29.62], [-1.59, 2.93, 29.7], [-1.59, 2.94, 27.19], [-1.59, 0.66, 27.26], [-6.13, 0.62, 49.06], [-6.13, 2.92, 49.05], [-6.13, 2.92, 46.66], [-6.13, 0.62, 46.64], [-6.13, 0.62, 44.25], [-6.13, 2.92, 44.25], [-6.13, 2.92, 41.81], [-6.13, 0.62, 41.81], [-6.13, 0.62, 39.37], [-6.13, 2.92, 39.37], [-6.13, 2.92, 36.94], [-6.13, 0.62, 36.94], [-6.13, 0.62, 34.5], [-6.13, 2.92, 34.5], [-6.13, 2.92, 32.06], [-6.13, 0.62, 32.06], [-6.13, 0.62, 29.71], [-6.13, 2.92, 29.59], [-6.13, 2.93, 27.07], [-6.12, 0.7, 26.49], [-3.86, 2.92, 49.06], [-3.86, 0.62, 49.05], [-3.86, 0.62, 46.66], [-3.86, 2.92, 46.64], [-3.86, 2.92, 44.25], [-3.86, 0.62, 44.25], [-3.86, 0.62, 41.81], [-3.86, 2.92, 41.81], [-3.86, 2.92, 39.37], [-3.86, 0.62, 39.37], [-3.86, 0.62, 36.94], [-3.86, 2.92, 36.94], [-3.86, 2.92, 34.5], [-3.86, 0.62, 34.5], [-3.86, 0.62, 32.06], [-3.86, 2.92, 32.06], [-3.86, 2.91, 29.67], [-3.91, 0.61, 29.64], [-3.91, 0.6, 27.24], [-3.88, 2.89, 27.4], [-8.4, 2.92, 49.06], [-8.4, 0.62, 49.05], [-8.4, 0.62, 46.66], [-8.4, 2.92, 46.64], [-8.4, 2.92, 44.25], [-8.4, 0.62, 44.25], [-8.4, 0.62, 41.81], [-8.4, 2.92, 41.81], [-8.4, 2.92, 39.37], [-8.4, 0.62, 39.37], [-8.4, 0.62, 36.94], [-8.4, 2.92, 36.94], [-8.4, 2.92, 34.5], [-8.4, 0.62, 34.5], [-8.4, 0.62, 32.06], [-8.4, 2.92, 32.06], [-8.4, 2.91, 29.66], [-8.35, 0.62, 29.63], [-8.35, 0.61, 27.25], [-8.38, 2.9, 27.39]], "largest_force_eV_per_A": 0.008}, "notes_on_the_results": {"warnings": ["r²SCAN all but closes CdO's gap, so its edges are less sure."]}, "run_times": ["structure search with the learned potential PET-MAD and D3 (152 atoms): 216 s on 16 vCPUs (AMD EPYC).", "r²SCAN+rVV10 potentials and edges of a bulk crystal in our DFT code, 2 runs (2 to 6 atoms): 3 to 6 s each on 16 vCPUs (AMD EPYC).", "HSE06 band edges of a bulk crystal in our DFT code, 2 runs (2 to 6 atoms): 5 s each on 16 vCPUs (AMD EPYC, Intel Xeon).", "r²SCAN+rVV10 relaxation of a slab in our DFT code, 3 runs (72 to 152 atoms): 56 to 370 s each on 16 vCPUs (AMD EPYC, Intel Xeon).", "r²SCAN+rVV10 single point of a slab in our DFT code, 3 runs (72 to 152 atoms): 54 to 259 s each on 16 vCPUs (AMD EPYC)."]}